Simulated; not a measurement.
{"subject": "Diffusion of Al along the (11-21)[1-100] symmetric tilt boundary of Ru (hcp)", "series": ["Solutes and the host's own atoms diffusing along the (11-21)[1-100] symmetric tilt boundary of Ru (hcp), in which the moving element changes", "Diffusion of Al along grain boundaries of Ru (hcp), in which the boundary changes", "Diffusion of Al along the (11-21)[1-100] symmetric tilt boundary of metals, in which the host changes"], "method": "Plane-wave PAW r²SCAN, at a cutoff of 450 eV, with no spin–orbit coupling, zero-point energy, tunnelling or entropy. The periodic cell has 160 sites and one defect, 9.4 Å from its images. Its size is fixed, as are the atoms at its second boundary, 12.9 Å away. The perfect crystal's cell has 96 sites, and meshes that are about as dense. A learned potential proposed the defect's forms and the hops between them, some of several atoms at once, within about 4.5 Å of the boundary. An optimiser of ours then relaxed on r²SCAN's forces the forms that might be lowest, and the forms and saddles of the lowest routes, aiming at 0.03 eV/Å, on 5 k-points and with a Gaussian smearing of 0.25 eV. Those runs had no spin. It passed by those of the host's hops that the potential, corrected by the case's DFT results, put about 0.3 eV or more under their route's top. Hops in which atoms pass from site to site in a ring round the cell were left out. Each relaxed hop was traced from end to end, in steps that move no atom by more than about 1 Å, so a short one may have no points but its ends and its top. No frequencies were calculated. Each energy is a single point on 29 k-points, with a search for lower electronic states, extrapolated from a smearing of 0.15 eV. There the program solves a few k-points and interpolates to the rest, and the search's trials take a coarser mesh. The other methods are such single points on r²SCAN's deciding structures, on 29 k-points, scaled to their own volume of Ru: PBEsol (360 eV, lengths × 0.9954) and RPBE (360 eV, lengths × 1.0116). Lengths, charges and moments are r²SCAN's. A route is a chain of hops that carries Al on without end, at least partly along the named direction, and its migration barrier is its highest point over that defect's lowest form. A guest and its vacancy or extra atom travel together, within about half the cell's width, so routes on which they part are left out. Each activation energy counts from the lowest state in its own cell, so where the boundary binds the mover it can have a higher one than the crystal and still carry more. An activation energy adds the cost of forming that defect from the lowest state of Al in the same cell, with the host's atoms taken from or given to the perfect crystal.", "known_errors": "In random cases without a gap, a second search, twice as hard and on another potential, changed the easiest direction's value by 0.03 eV on average (2% of the mean value), and by over 0.1 eV in 4 of 32, and the other direction's by 0.02 eV on average (1% of the mean value), and by over 0.1 eV in 3 of 32. In tests, mostly of metals' grain boundaries, a new search in a cell of about twice the area changed the easiest direction's value by 0.15 eV on average (8% of the mean value), and by over 0.1 eV in 7 of 12, and the other direction's by 0.13 eV on average (6% of the mean value), and by over 0.1 eV in 3 of 11. One ordered boundary or interface at 0 K isn't a real one, which is more disordered and has many routes.", "lab_check": "This sort missed its lab check, of activation energies in metals. Differences between guests in one metal were off by 0.41 eV, or 148% of their measured size. Differences between metals' self-diffusion were off by 0.50 eV, or 54% of their measured size. Most guests' measurements are of the triple product, which includes segregation, and were compared with the route's top over the guest in the perfect crystal. The median of three of our higher-energy boundaries stood for a polycrystal. Each was taken in its easiest direction, though a real polycrystal needs the harder ones too.", "clean_boundary": {"method": "r²SCAN", "crystal": "hcp", "disorientation_deg": 35.21, "energy_J_m2": 0.995, "excess_volume_A": 0.05, "work_of_separation_J_m2": 6.13, "roomiest_hole_radius_A": 1.89, "roomiest_hole_radius_in_the_bulk_A": 1.89, "repeat_in_coincidence_cells": 1, "found_by": "A search of 2,897 trials on interatomic potentials, ranked by the learned PET-MAD, varied the grains' slide, the boundary's number of atoms and its repeat, at the crystal's composition. r²SCAN relaxed the lowest candidates, and this is the lowest of those that ended soundly, or the simplest that ties with it."}, "in_the_perfect_crystal": [{"defect": "Al on a site", "searched": {"PET-MAD": {"starts": 5, "forms": 1}, "r²SCAN": {"forms": 1}}, "forms": [{"form": "A", "Al": {"neighbours_A": {"Ru": [2.66, 2.66, 2.67, 2.67, 2.67, 2.67, 2.72, 2.72, 2.72, 2.72, 2.72, 2.72]}, "next_atom_beyond_those_A": 3.78, "Voronoi_volume_A3": 13.8, "from_the_nearest_Ru_site_A": 0.0, "Bader_charge_e": 2.05}, "over_the_lowest_form_eV": {"r²SCAN": 0.0}}], "lowest_form_over_the_lowest_state_of_Al_here_eV": {"r²SCAN": 0.0, "PBEsol": 0.0, "RPBE": 0.0}}, {"defect": "Al in place of Ru, with one Ru vacancy", "searched": {"PET-MAD": {"starts": 40, "forms": 11, "paths": 29}, "r²SCAN": {"forms": 8, "paths": 3, "further_tops_looked_at": 2}}, "forms": [{"form": "A", "Al": {"neighbours_A": {"Ru": [2.63, 2.63, 2.67, 2.67, 2.69, 2.71, 2.71, 2.71, 2.71, 2.75, 2.76]}, "next_atom_beyond_those_A": 3.73, "Voronoi_volume_A3": 15.0, "from_the_nearest_Ru_site_A": 0.06, "Bader_charge_e": 1.97}, "emptiest_Ru_site_before_it_was_emptied": {"neighbours_A": {"Ru": [2.64, 2.64, 2.64, 2.64, 2.64, 2.64, 2.7, 2.7, 2.7, 2.7, 2.7, 2.7]}, "next_atom_beyond_those_A": 3.78, "Voronoi_volume_A3": 13.5}, "nearest_atom_to_that_site_now_A": 2.58, "Al_to_that_A": 2.58, "over_the_lowest_form_eV": {"r²SCAN": 0.0}}, {"form": "B", "Al": {"neighbours_A": {"Ru": [2.65, 2.65, 2.65, 2.65, 2.68, 2.68, 2.68, 2.73, 2.73, 2.75, 2.79]}, "next_atom_beyond_those_A": 3.73, "Voronoi_volume_A3": 15.0, "from_the_nearest_Ru_site_A": 0.04, "Bader_charge_e": 1.96}, "emptiest_Ru_site_before_it_was_emptied": {"neighbours_A": {"Ru": [2.64, 2.64, 2.64, 2.64, 2.64, 2.64, 2.7, 2.7, 2.7, 2.7, 2.7, 2.7]}, "next_atom_beyond_those_A": 3.78, "Voronoi_volume_A3": 13.5}, "nearest_atom_to_that_site_now_A": 2.61, "Al_to_that_A": 2.66, "over_the_lowest_form_eV": {"r²SCAN": 0.08}}], "lowest_form_over_the_lowest_state_of_Al_here_eV": {"r²SCAN": 2.63, "PBEsol": 2.81, "RPBE": 2.46}, "main_hops": [{"hop": 1, "between_forms": ["B", "B"], "atoms_that_move_A": [["Al", 2.62]], "Al_at_the_top": {"neighbours_A": {"Ru": [2.37, 2.44, 2.44, 2.53, 2.86, 2.86, 2.86, 2.86]}, "next_atom_beyond_those_A": 3.48, "Voronoi_volume_A3": 16.9, "Bader_charge_e": 2.01}, "top_over_its_two_ends_eV": {"r²SCAN": [0.86, 0.86]}, "top_over_the_lowest_form_eV": {"r²SCAN": 0.94}}, {"hop": 2, "between_forms": ["B", "B"], "atoms_that_move_A": [["Ru", 2.73]], "Ru_at_the_top": {"neighbours_A": {"Al": [2.4], "Ru": [2.45, 2.45, 2.56, 2.8, 2.8, 2.8, 2.81]}, "next_atom_beyond_those_A": 3.44, "Voronoi_volume_A3": 16.8, "Bader_charge_e": -0.35}, "top_over_its_two_ends_eV": {"r²SCAN": [2.04, 2.04]}, "top_over_the_lowest_form_eV": {"r²SCAN": 2.12}}, {"hop": 3, "between_forms": ["A", "B"], "atoms_that_move_A": [["Ru", 2.63]], "Ru_at_the_top": {"neighbours_A": {"Ru": [2.42, 2.47, 2.47], "Al": [2.46]}, "next_atom_beyond_those_A": 2.91, "Voronoi_volume_A3": 17.3, "Bader_charge_e": -0.31}, "top_over_its_two_ends_eV": {"r²SCAN": [2.12, 2.04]}, "top_over_the_lowest_form_eV": {"r²SCAN": 2.12}}], "lowest_route_in_any_direction": {"hops_in_a_repeat": 5, "repeat_A": 2.7, "highest_hop": 3, "migration_barrier_eV": {"r²SCAN": 2.12, "PBEsol": 2.23, "RPBE": 1.97}}}, {"defect": "Al as an interstitial, or on a site beside an interstitial Ru atom", "not_calculated": "The learned potential put this defect's forms, and any routes that it found, over 1 eV above another's."}], "at_the_boundary": [{"defect": "Al on a site", "searched": {"PET-MAD": {"starts": 23, "forms": 7}, "r²SCAN": {"forms": 3}}, "forms": [{"form": "A", "Al": {"height_A": 0.67, "neighbours_A": {"Ru": [2.52, 2.55, 2.57, 2.62, 2.68, 2.69, 2.7, 2.72, 2.73, 2.86, 2.94, 3.05]}, "next_atom_beyond_those_A": 3.39, "Voronoi_volume_A3": 13.9, "from_the_nearest_Ru_site_A": 0.09, "Bader_charge_e": 2.03}, "over_the_lowest_form_eV": {"r²SCAN": 0.0}}, {"form": "B", "Al": {"height_A": 1.33, "neighbours_A": {"Ru": [2.54, 2.55, 2.57, 2.65, 2.66, 2.67, 2.72, 2.72, 2.74, 2.76, 2.94, 3.16]}, "next_atom_beyond_those_A": 3.31, "Voronoi_volume_A3": 13.9, "from_the_nearest_Ru_site_A": 0.06, "Bader_charge_e": 2.04}, "over_the_lowest_form_eV": {"r²SCAN": 0.04}}, {"form": "C", "Al": {"height_A": 0.0, "neighbours_A": {"Ru": [2.54, 2.54, 2.59, 2.59, 2.65, 2.65, 2.74, 2.74, 2.79, 2.79, 2.94, 2.94]}, "next_atom_beyond_those_A": 3.64, "Voronoi_volume_A3": 13.8, "from_the_nearest_Ru_site_A": 0.03, "Bader_charge_e": 2.03}, "over_the_lowest_form_eV": {"r²SCAN": 0.05}}], "lowest_form_over_the_lowest_state_of_Al_here_eV": {"r²SCAN": 0.0, "PBEsol": 0.0, "RPBE": 0.0}}, {"defect": "Al in place of Ru, with one Ru vacancy", "searched": {"PET-MAD": {"starts": 267, "forms": 241, "paths": 746}, "r²SCAN": {"forms": 21, "paths": 11, "further_tops_looked_at": 7}}, "forms": [{"form": "A", "Al": {"height_A": 0.67, "neighbours_A": {"Ru": [2.49, 2.54, 2.58, 2.59, 2.64, 2.68, 2.7, 2.7, 2.71, 2.92, 2.98, 3.01]}, "next_atom_beyond_those_A": 3.4, "Voronoi_volume_A3": 13.8, "from_the_nearest_Ru_site_A": 0.1, "Bader_charge_e": 2.04}, "emptiest_Ru_site_before_it_was_emptied": {"height_A": 0.72, "neighbours_A": {"Ru": [2.52, 2.57, 2.61, 2.64, 2.65, 2.65, 2.66, 2.67, 2.7, 2.72, 2.99, 3.11]}, "next_atom_beyond_those_A": 3.41, "Voronoi_volume_A3": 13.7}, "nearest_atom_to_that_site_now_A": 2.31, "Al_to_that_A": 4.6, "over_the_lowest_form_eV": {"r²SCAN": 0.0}}, {"form": "B", "Al": {"height_A": 0.68, "neighbours_A": {"Ru": [2.52, 2.56, 2.61, 2.62, 2.66, 2.67, 2.68, 2.7, 2.78, 2.94, 3.04]}, "next_atom_beyond_those_A": 3.38, "Voronoi_volume_A3": 14.7, "from_the_nearest_Ru_site_A": 0.07, "Bader_charge_e": 1.99}, "emptiest_Ru_site_before_it_was_emptied": {"height_A": 1.34, "neighbours_A": {"Ru": [2.57, 2.58, 2.58, 2.63, 2.67, 2.67, 2.68, 2.69, 2.69, 2.7, 2.85, 3.11]}, "next_atom_beyond_those_A": 3.41, "Voronoi_volume_A3": 13.7}, "nearest_atom_to_that_site_now_A": 2.31, "Al_to_that_A": 2.7, "over_the_lowest_form_eV": {"r²SCAN": 0.01}}, {"form": "C", "Al": {"height_A": 0.69, "neighbours_A": {"Ru": [2.5, 2.56, 2.57, 2.59, 2.68, 2.69, 2.7, 2.74, 2.74, 2.86, 2.97, 3.07]}, "next_atom_beyond_those_A": 3.4, "Voronoi_volume_A3": 13.9, "from_the_nearest_Ru_site_A": 0.08, "Bader_charge_e": 2.03}, "emptiest_Ru_site_before_it_was_emptied": {"height_A": 0.72, "neighbours_A": {"Ru": [2.52, 2.57, 2.61, 2.64, 2.65, 2.65, 2.66, 2.67, 2.7, 2.72, 2.99, 3.11]}, "next_atom_beyond_those_A": 3.41, "Voronoi_volume_A3": 13.7}, "nearest_atom_to_that_site_now_A": 2.32, "Al_to_that_A": 4.7, "over_the_lowest_form_eV": {"r²SCAN": 0.06}}, {"form": "D", "Al": {"height_A": 0.03, "neighbours_A": {"Ru": [2.49, 2.51, 2.59, 2.6, 2.64, 2.69, 2.71, 2.75, 2.78, 2.85, 2.95, 2.97]}, "next_atom_beyond_those_A": 3.62, "Voronoi_volume_A3": 13.8, "from_the_nearest_Ru_site_A": 0.03, "Bader_charge_e": 2.06}, "emptiest_Ru_site_before_it_was_emptied": {"height_A": 0.0, "neighbours_A": {"Ru": [2.58, 2.58, 2.61, 2.61, 2.65, 2.65, 2.71, 2.71, 2.78, 2.78, 2.85, 2.85]}, "next_atom_beyond_those_A": 3.63, "Voronoi_volume_A3": 13.7}, "nearest_atom_to_that_site_now_A": 2.36, "Al_to_that_A": 5.03, "over_the_lowest_form_eV": {"r²SCAN": 0.11}}, {"form": "E", "Al": {"height_A": 0.02, "neighbours_A": {"Ru": [2.54, 2.56, 2.59, 2.63, 2.67, 2.68, 2.7, 2.74, 2.78, 2.88, 2.96]}, "next_atom_beyond_those_A": 3.54, "Voronoi_volume_A3": 14.8, "from_the_nearest_Ru_site_A": 0.08, "Bader_charge_e": 1.97}, "emptiest_Ru_site_before_it_was_emptied": {"height_A": 0.72, "neighbours_A": {"Ru": [2.52, 2.57, 2.61, 2.64, 2.65, 2.65, 2.66, 2.67, 2.7, 2.72, 2.99, 3.11]}, "next_atom_beyond_those_A": 3.41, "Voronoi_volume_A3": 13.7}, "nearest_atom_to_that_site_now_A": 2.46, "Al_to_that_A": 2.59, "over_the_lowest_form_eV": {"r²SCAN": 0.13}}, {"form": "F", "Al": {"height_A": 0.0, "neighbours_A": {"Ru": [2.56, 2.59, 2.6, 2.6, 2.64, 2.67, 2.73, 2.73, 2.76, 2.81, 2.89, 2.94]}, "next_atom_beyond_those_A": 3.63, "Voronoi_volume_A3": 13.8, "from_the_nearest_Ru_site_A": 0.03, "Bader_charge_e": 2.01}, "emptiest_Ru_site_before_it_was_emptied": {"height_A": 0.72, "neighbours_A": {"Ru": [2.52, 2.57, 2.61, 2.64, 2.65, 2.65, 2.66, 2.67, 2.7, 2.72, 2.99, 3.11]}, "next_atom_beyond_those_A": 3.41, "Voronoi_volume_A3": 13.7}, "nearest_atom_to_that_site_now_A": 2.4, "Al_to_that_A": 4.41, "over_the_lowest_form_eV": {"r²SCAN": 0.23}}, {"form": "G", "Al": {"height_A": 0.65, "neighbours_A": {"Ru": [2.53, 2.54, 2.62, 2.64, 2.64, 2.68, 2.77, 2.8, 2.8, 2.92, 2.95]}, "next_atom_beyond_those_A": 3.41, "Voronoi_volume_A3": 15.1, "from_the_nearest_Ru_site_A": 0.11, "Bader_charge_e": 1.96}, "emptiest_Ru_site_before_it_was_emptied": {"height_A": 0.0, "neighbours_A": {"Ru": [2.58, 2.58, 2.61, 2.61, 2.65, 2.65, 2.71, 2.71, 2.78, 2.78, 2.85, 2.85]}, "next_atom_beyond_those_A": 3.63, "Voronoi_volume_A3": 13.7}, "nearest_atom_to_that_site_now_A": 2.45, "Al_to_that_A": 2.58, "over_the_lowest_form_eV": {"r²SCAN": 0.28}}], "lowest_form_over_the_lowest_state_of_Al_here_eV": {"r²SCAN": 1.77, "PBEsol": 1.95, "RPBE": 1.68}, "main_hops": [{"hop": 1, "between_forms": ["E", "G"], "atoms_that_move_A": [["Al", 2.52]], "Al_at_the_top": {"height_A": 0.3, "neighbours_A": {"Ru": [2.35, 2.46, 2.48, 2.49]}, "next_atom_beyond_those_A": 2.78, "Voronoi_volume_A3": 16.9, "Bader_charge_e": 1.99}, "top_over_its_two_ends_eV": {"r²SCAN": [0.82, 0.67]}, "top_over_the_lowest_form_eV": {"r²SCAN": 0.96}}, {"hop": 2, "between_forms": ["one that isn't listed", "one that isn't listed"], "atoms_that_move_A": [["Ru", 2.46]], "Ru_at_the_top": {"height_A": 0.33, "neighbours_A": {"Al": [2.42], "Ru": [2.51, 2.51, 2.57, 2.78, 2.93, 2.94, 3.0]}, "next_atom_beyond_those_A": 3.27, "Voronoi_volume_A3": 17.0, "Bader_charge_e": -0.38}, "top_over_the_lowest_form_eV": {"r²SCAN": 1.36}}, {"hop": 3, "between_forms": ["F", "one that isn't listed"], "atoms_that_move_A": [["Ru", 2.2]], "Ru_at_the_top": {"height_A": 0.93, "neighbours_A": {"Ru": [2.45, 2.51, 2.52, 2.63, 2.7]}, "next_atom_beyond_those_A": 2.97, "Voronoi_volume_A3": 17.1, "Bader_charge_e": 0.03}, "top_over_the_lowest_form_eV": {"r²SCAN": 1.39}}, {"hop": 4, "between_forms": ["D", "F"], "atoms_that_move_A": [["Ru", 2.44]], "Ru_at_the_top": {"height_A": 0.26, "neighbours_A": {"Ru": [2.39, 2.49, 2.54, 2.57, 2.78, 3.0, 3.01, 3.02]}, "next_atom_beyond_those_A": 3.21, "Voronoi_volume_A3": 16.9, "Bader_charge_e": 0.06}, "top_over_its_two_ends_eV": {"r²SCAN": [1.29, 1.17]}, "top_over_the_lowest_form_eV": {"r²SCAN": 1.39}}, {"hop": 5, "between_forms": ["G", "one that isn't listed"], "atoms_that_move_A": [["Ru", 2.4]], "Ru_at_the_top": {"height_A": 0.67, "neighbours_A": {"Ru": [2.5, 2.51, 2.54, 2.81, 2.9, 2.96, 3.03, 3.11], "Al": [2.67]}, "next_atom_beyond_those_A": 3.2, "Voronoi_volume_A3": 17.3, "Bader_charge_e": -0.08}, "top_over_the_lowest_form_eV": {"r²SCAN": 1.42}}], "lowest_route_along_[1-100]": {"hops_in_a_repeat": 12, "repeat_A": {"[1-100]": 2.34, "[11-2-6]": 4.47}, "highest_hop": 5, "migration_barrier_eV": {"r²SCAN": 1.42, "PBEsol": 1.44, "RPBE": 1.29}}, "lowest_route_along_[11-2-6]": {"hops_in_a_repeat": 12, "repeat_A": {"[1-100]": 2.34, "[11-2-6]": 4.47}, "highest_hop": 5, "migration_barrier_eV": {"r²SCAN": 1.42, "PBEsol": 1.44, "RPBE": 1.29}}}, {"defect": "Al as an interstitial, or on a site beside an interstitial Ru atom", "not_calculated": "The learned potential put this defect's forms, and any routes that it found, over 1 eV above another's."}], "result": {"in the perfect crystal": {"carried_in_r²SCAN_by": "Al in place of Ru, with one Ru vacancy", "activation_energy_eV": {"r²SCAN": 4.75, "PBEsol": 5.04, "RPBE": 4.43}}, "along [1-100]": {"carried_in_r²SCAN_by": "Al in place of Ru, with one Ru vacancy", "activation_energy_eV": {"r²SCAN": 3.19, "PBEsol": 3.4, "RPBE": 2.97}}, "along [11-2-6]": {"carried_in_r²SCAN_by": "Al in place of Ru, with one Ru vacancy", "activation_energy_eV": {"r²SCAN": 3.19, "PBEsol": 3.4, "RPBE": 2.97}}, "easiest_top_over_the_lowest_state_in_the_perfect_crystal_eV": {"r²SCAN": 2.62, "PBEsol": 2.8, "RPBE": 2.44}, "easiest_direction_less_the_perfect_crystal_eV": {"r²SCAN": -1.56, "PBEsol": -1.64, "RPBE": -1.46}, "with_the_segregation_energy_counted": {"about": "That difference plus the segregation energy is the change in the activation energy of the flux of Al, while it's dilute and in equilibrium with the perfect crystal. A strongly bound one soon fills its sites, and then gains less.", "easiest_direction_less_the_perfect_crystal_eV": {"r²SCAN": -2.14, "PBEsol": -2.24, "RPBE": -1.99}, "agreement": "The methods agree on the sign. In r²SCAN, PBEsol and RPBE that flux has a lower activation energy along the boundary. They span 0.25 eV, or 11% of the largest."}, "log10_rates": {"about": "The common logarithm of (kT/h) exp(−E/kT), per second, with that activation energy as E. The prefactor is assumed, and entropies and correlation are left out, so it may be off by a few powers of ten.", "at_100_C": {"easiest direction": {"r²SCAN": -30.2, "PBEsol": -33.0, "RPBE": -27.2, "spread": 5.8}, "perfect crystal": {"r²SCAN": -51.3, "PBEsol": -55.2, "RPBE": -46.9, "spread": 8.3}}, "at_400_C": {"easiest direction": {"r²SCAN": -10.7, "PBEsol": -12.3, "RPBE": -9.1, "spread": 3.2}, "perfect crystal": {"r²SCAN": -22.4, "PBEsol": -24.6, "RPBE": -20.0, "spread": 4.6}}}}, "structures": {"of": "Al in place of Ru, with one Ru vacancy, at the boundary, relaxed in r²SCAN", "cell_A": [[9.3673, 0.0, 0.0], [-4.6836, 8.9433, 0.0], [0.0, 0.0, 25.8807]], "boundary_at_z_A": 12.94, "symbols": "Ru Ru Ru Ru Ru Ru Ru Ru Ru Ru Ru Ru Ru Ru Ru Ru Ru Ru Ru Ru Ru Ru Ru Ru Ru Ru Ru Ru Ru Ru Ru Ru Ru Ru Ru Ru Ru Ru Ru Ru Ru Ru Ru Ru Ru Ru Ru Ru Ru Ru Ru Ru Ru Ru Ru Ru Ru Ru Ru Ru Ru Ru Ru Ru Ru Ru Ru Ru Ru Ru Ru Ru Ru Ru Ru Ru Ru Ru Ru Ru Ru Ru Ru Ru Ru Ru Ru Ru Ru Ru Ru Ru Ru Ru Ru Ru Ru Ru Ru Ru Ru Ru Ru Ru Ru Ru Ru Ru Ru Ru Ru Ru Ru Ru Ru Ru Ru Ru Ru Ru Ru Ru Ru Ru Ru Ru Ru Ru Ru Ru Ru Ru Ru Ru Ru Ru Ru Ru Ru Ru Ru Ru Ru Ru Ru Ru Ru Ru Ru Ru Ru Ru Ru Ru Ru Ru Ru Ru Al", "lowest_form_A": [[2.34, 2.52, 0.0], [1.03, 0.38, 0.72], [0.16, 2.82, 1.34], [3.35, 0.81, 1.94], [1.33, 0.81, 23.94], [-0.16, 2.82, 24.54], [3.65, 0.38, 25.16], [0.0, 6.99, 0.0], [-1.31, 4.85, 0.72], [-2.18, 7.29, 1.34], [1.01, 5.28, 1.94], [-1.01, 5.28, 23.94], [-2.5, 7.29, 24.54], [1.31, 4.85, 25.16], [7.02, 2.52, 0.0], [5.72, 0.38, 0.72], [4.84, 2.82, 1.34], [8.03, 0.81, 1.94], [6.02, 0.81, 23.94], [4.53, 2.82, 24.54], [8.33, 0.38, 25.16], [4.68, 6.99, 0.0], [3.38, 4.85, 0.72], [2.5, 7.29, 1.34], [5.69, 5.28, 1.94], [3.68, 5.28, 23.94], [2.18, 7.29, 24.54], [5.99, 4.85, 25.16], [2.49, 3.22, 2.61], [0.96, 1.2, 3.26], [0.18, 3.65, 3.89], [3.29, 1.62, 4.55], [2.51, 4.06, 5.2], [0.94, 2.02, 5.84], [2.5, -0.0, 6.48], [3.28, 2.44, 7.15], [0.16, 0.38, 7.76], [0.92, 2.84, 8.4], [2.48, 0.81, 9.08], [-1.42, 3.26, 9.71], [0.12, 1.22, 10.32], [0.94, 3.64, 10.95], [2.46, 1.7, 11.69], [0.05, 1.94, 12.89], [1.47, 4.07, 13.53], [2.24, 1.68, 14.3], [-0.92, 3.68, 14.86], [-0.13, 1.25, 15.54], [1.41, 3.28, 16.16], [2.18, 0.82, 16.82], [-0.93, 2.86, 17.46], [-0.16, 0.41, 18.12], [1.4, 2.45, 18.75], [2.18, 0.0, 19.4], [-0.95, 2.04, 20.04], [2.17, 4.07, 20.68], [1.39, 1.63, 21.33], [-0.18, 3.66, 21.99], [3.72, 1.2, 22.62], [2.19, 3.23, 23.27], [0.15, 7.7, 2.61], [-1.38, 5.67, 3.25], [-2.17, 8.12, 3.89], [0.95, 6.09, 4.55], [0.16, 8.53, 5.2], [-1.4, 6.5, 5.84], [0.16, 4.46, 6.47], [0.94, 6.9, 7.12], [-2.19, 4.88, 7.76], [-1.41, 7.31, 8.42], [0.14, 5.28, 9.05], [-3.76, 7.71, 9.72], [-2.22, 5.71, 10.36], [-1.36, 8.11, 11.04], [0.17, 6.12, 11.6], [-3.68, 8.57, 12.19], [-2.37, 6.46, 12.95], [-1.0, 8.56, 13.68], [-0.1, 6.1, 14.23], [-3.32, 8.14, 14.88], [-2.46, 5.71, 15.52], [-0.94, 7.75, 16.18], [-0.15, 5.3, 16.81], [-3.28, 7.32, 17.46], [-2.5, 4.89, 18.12], [-0.94, 6.92, 18.77], [-0.16, 4.48, 19.4], [-3.29, 6.51, 20.04], [-0.17, 8.54, 20.68], [-0.95, 6.1, 21.33], [-2.52, 8.13, 21.99], [1.38, 5.67, 22.63], [-0.15, 7.7, 23.27], [7.17, 3.22, 2.61], [5.64, 1.2, 3.26], [4.86, 3.65, 3.89], [7.98, 1.62, 4.55], [7.19, 4.06, 5.2], [5.63, 2.02, 5.84], [7.18, -0.01, 6.48], [7.96, 2.43, 7.13], [4.84, 0.38, 7.77], [5.62, 2.84, 8.4], [7.18, 0.8, 9.08], [3.28, 3.26, 9.71], [4.81, 1.22, 10.33], [5.57, 3.65, 10.98], [7.15, 1.67, 11.68], [4.63, 1.99, 12.89], [6.02, 4.08, 13.57], [6.88, 1.66, 14.28], [3.74, 3.69, 14.87], [4.57, 1.25, 15.54], [6.11, 3.28, 16.16], [6.87, 0.83, 16.82], [3.76, 2.87, 17.44], [4.53, 0.42, 18.12], [6.08, 2.45, 18.76], [6.87, 0.0, 19.4], [3.74, 2.04, 20.04], [6.86, 4.07, 20.68], [6.07, 1.63, 21.33], [4.51, 3.66, 21.99], [8.4, 1.2, 22.62], [6.88, 3.23, 23.27], [4.83, 7.7, 2.61], [3.3, 5.66, 3.25], [2.52, 8.12, 3.89], [5.63, 6.09, 4.55], [4.85, 8.53, 5.2], [3.29, 6.5, 5.84], [4.84, 4.46, 6.48], [5.63, 6.9, 7.12], [2.49, 4.87, 7.76], [3.27, 7.3, 8.43], [4.83, 5.27, 9.06], [0.95, 7.73, 9.7], [2.47, 5.69, 10.39], [3.32, 8.1, 11.03], [4.77, 6.04, 11.64], [1.01, 8.6, 12.22], [2.37, 6.45, 12.92], [3.68, 8.58, 13.68], [4.58, 6.13, 14.24], [1.36, 8.14, 14.88], [2.22, 5.71, 15.52], [3.74, 7.74, 16.18], [4.54, 5.3, 16.81], [1.4, 7.32, 17.46], [2.19, 4.89, 18.11], [3.74, 6.92, 18.76], [4.53, 4.47, 19.4], [1.39, 6.51, 20.04], [4.52, 8.54, 20.68], [3.73, 6.1, 21.33], [2.16, 8.13, 21.99], [6.06, 5.67, 22.63], [4.53, 7.7, 23.27], [-1.23, 4.11, 12.27]], "top_of_the_easiest_route_A": [[2.34, 2.52, 0.0], [1.03, 0.38, 0.72], [0.16, 2.82, 1.34], [3.35, 0.81, 1.94], [1.33, 0.81, 23.94], [-0.16, 2.82, 24.54], [3.65, 0.38, 25.16], [0.0, 6.99, 0.0], [-1.31, 4.85, 0.72], [-2.18, 7.29, 1.34], [1.01, 5.28, 1.94], [-1.01, 5.28, 23.94], [-2.5, 7.29, 24.54], [1.31, 4.85, 25.16], [7.02, 2.52, 0.0], [5.72, 0.38, 0.72], [4.84, 2.82, 1.34], [8.03, 0.81, 1.94], [6.02, 0.81, 23.94], [4.53, 2.82, 24.54], [8.33, 0.38, 25.16], [4.68, 6.99, 0.0], [3.38, 4.85, 0.72], [2.5, 7.29, 1.34], [5.69, 5.28, 1.94], [3.68, 5.28, 23.94], [2.18, 7.29, 24.54], [5.99, 4.85, 25.16], [2.5, 3.22, 2.61], [0.98, 1.18, 3.25], [0.2, 3.63, 3.9], [3.32, 1.6, 4.54], [2.54, 4.03, 5.2], [0.99, 2.0, 5.84], [2.54, -0.04, 6.48], [3.34, 2.39, 7.12], [0.21, 0.36, 7.76], [1.0, 2.79, 8.42], [2.56, 0.75, 9.08], [-1.34, 3.19, 9.68], [0.22, 1.15, 10.37], [1.05, 3.59, 10.98], [2.53, 1.54, 11.66], [0.08, 1.93, 12.89], [1.17, 4.32, 13.68], [2.13, 1.84, 14.32], [-1.03, 3.75, 14.86], [-0.16, 1.31, 15.52], [1.34, 3.36, 16.21], [2.14, 0.88, 16.81], [-1.0, 2.9, 17.45], [-0.22, 0.46, 18.12], [1.35, 2.48, 18.77], [2.14, 0.04, 19.41], [-0.99, 2.07, 20.04], [2.14, 4.09, 20.69], [1.36, 1.65, 21.34], [-0.2, 3.67, 21.99], [3.7, 1.22, 22.63], [2.18, 3.24, 23.27], [0.16, 7.69, 2.61], [-1.36, 5.66, 3.26], [-2.14, 8.1, 3.89], [0.98, 6.07, 4.54], [0.2, 8.51, 5.2], [-1.36, 6.47, 5.84], [0.21, 4.43, 6.48], [1.0, 6.86, 7.12], [-2.13, 4.84, 7.8], [-1.34, 7.28, 8.41], [0.22, 5.23, 9.07], [-3.68, 7.67, 9.72], [-2.13, 5.66, 10.36], [-1.31, 8.03, 11.06], [0.27, 6.02, 11.57], [-3.6, 8.44, 12.3], [-1.18, 8.77, 13.57], [-1.15, 6.26, 13.61], [-3.36, 8.2, 14.88], [-2.6, 5.74, 15.63], [-1.01, 7.76, 16.08], [-0.22, 5.35, 16.82], [-3.35, 7.38, 17.49], [-2.56, 4.92, 18.12], [-1.0, 6.96, 18.76], [-0.21, 4.51, 19.37], [-3.33, 6.54, 20.05], [-0.2, 8.57, 20.68], [-0.98, 6.12, 21.33], [-2.54, 8.14, 21.99], [1.36, 5.69, 22.63], [-0.16, 7.71, 23.27], [7.18, 3.22, 2.61], [5.66, 1.19, 3.26], [4.88, 3.64, 3.89], [8.01, 1.6, 4.54], [7.22, 4.03, 5.2], [5.67, 2.0, 5.84], [7.23, -0.04, 6.48], [8.02, 2.4, 7.13], [4.89, 0.35, 7.76], [5.68, 2.79, 8.41], [7.24, 0.76, 9.06], [3.35, 3.19, 9.73], [4.88, 1.17, 10.35], [5.69, 3.6, 10.97], [7.2, 1.52, 11.66], [3.34, 4.03, 12.26], [4.81, 2.01, 12.88], [6.02, 4.28, 13.57], [6.85, 1.75, 14.31], [3.7, 3.74, 14.88], [4.5, 1.29, 15.52], [6.0, 3.32, 16.19], [6.79, 0.85, 16.79], [3.69, 2.89, 17.46], [4.47, 0.44, 18.09], [6.03, 2.47, 18.76], [6.82, 0.04, 19.4], [3.69, 2.06, 20.04], [6.82, 4.09, 20.69], [6.04, 1.64, 21.33], [4.48, 3.67, 21.98], [8.39, 1.22, 22.63], [6.86, 3.24, 23.27], [4.84, 7.69, 2.61], [3.32, 5.66, 3.25], [2.54, 8.11, 3.89], [5.66, 6.07, 4.55], [4.88, 8.51, 5.2], [3.33, 6.47, 5.84], [4.89, 4.43, 6.48], [5.68, 6.87, 7.12], [2.56, 4.83, 7.76], [3.34, 7.27, 8.41], [4.9, 5.24, 9.05], [1.01, 7.68, 9.69], [2.58, 5.65, 10.35], [3.37, 8.07, 10.98], [4.89, 6.03, 11.66], [1.03, 8.5, 12.27], [2.47, 6.44, 12.88], [3.57, 8.64, 13.62], [4.47, 6.21, 14.32], [1.27, 8.14, 14.85], [2.16, 5.78, 15.55], [3.67, 7.83, 16.19], [4.45, 5.35, 16.82], [1.34, 7.36, 17.47], [2.13, 4.93, 18.13], [3.69, 6.96, 18.77], [4.48, 4.51, 19.41], [1.35, 6.54, 20.04], [4.48, 8.57, 20.69], [3.7, 6.12, 21.34], [2.14, 8.14, 21.99], [6.05, 5.69, 22.63], [4.52, 7.71, 23.27], [-1.24, 4.0, 12.2]]}, "run_times": ["search for forms and paths on the learned potential PET-MAD, 14 runs (95 to 160 atoms): 2 to 2,809 s each on 8 vCPUs (AMD EPYC, Intel Xeon).", "search for forms and paths on the learned potential PET-MAD, 2 runs (159 to 161 atoms): 3,259 to 8,896 s each on 16 vCPUs (AMD EPYC).", "force constants on the learned potential PET-MAD, from which DFT's optimiser starts, 13 runs (159 to 160 atoms): 57 to 291 s each on 8 vCPUs (AMD EPYC, Intel Xeon).", "r²SCAN relaxations of forms, paths and saddles in the DFT code, 14 runs (159 to 160 atoms): 13 to 111 s each on one H100.", "r²SCAN single point, with a search for lower electronic states, in the DFT code, 16 runs (159 to 160 atoms): 56 to 91 s each on one H100.", "PBEsol stresses of the perfect crystal, for its lattice, in the DFT code (2 atoms): 13 s on 16 vCPUs (AMD EPYC).", "PBEsol single point, with a search for lower electronic states, in the DFT code, 6 runs (159 to 160 atoms): 27 to 31 s each on one H100.", "RPBE stresses of the perfect crystal, for its lattice, in the DFT code (2 atoms): 13 s on 16 vCPUs (AMD EPYC).", "RPBE single point, with a search for lower electronic states, in the DFT code, 7 runs (159 to 160 atoms): 28 to 47 s each on one H100.", "PBEsol single point, with a search for lower electronic states, in the DFT code (160 atoms): 29 s on one H200.", "r²SCAN relaxations of forms, paths and saddles in the DFT code, 12 runs (95 to 96 atoms): 205 to 770 s each on 8 vCPUs (AMD EPYC 9755, Intel Xeon Platinum 8488C).", "r²SCAN single point, with a search for lower electronic states, in the DFT code, 7 runs (95 to 96 atoms): 676 to 1,257 s each on 8 vCPUs (AMD EPYC, AMD EPYC 9755).", "PBEsol single point, with a search for lower electronic states, in the DFT code, 5 runs (95 to 96 atoms): 238 to 498 s each on 8 vCPUs (AMD EPYC, AMD EPYC 9755).", "RPBE single point, with a search for lower electronic states, in the DFT code, 5 runs (95 to 96 atoms): 251 to 616 s each on 8 vCPUs (AMD EPYC, AMD EPYC 9755)."]}